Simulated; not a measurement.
{"film": "amorphous InGaZnO₄", "defect": "one added Cl", "series": "Added Cl atoms in amorphous InGaZnO₄, from site to site", "method": "Plane-wave PAW DFT in our DFT code, at the one k-point (¼, ¼, ¼) and at the film's own fixed lattice. r²SCAN found the structures, with the middle of a smooth cutoff at 330 eV in the searches and then at 540 eV. HSE06, DD-PBE0 and HISS are single points at those structures, at 510 eV. DD-PBE0 has 1/ε∞ = 0.276 of exact exchange, by the film's calculated ε∞, and HISS is a double range-separated hybrid. An even number of electrons was relaxed without spin, and then tested for a lower magnetic state in r²SCAN, but not in the hybrids. \"HSE06, relaxed\" is no single point, but has each structure converged again in HSE06. At each charge DFT relaxed starting structures about the site. Where a first round of those gave a form of the wanted sort, with an even number of electrons, a learned potential proposed more. The lowest form of that sort was taken, which needn't be the lowest in the cell. Where hops were searched, it then settled, step by step, into any lower minimum that it reaches with its charge kept, either over less than 0.2 eV or, if that minimum is no hop away, by a way no higher than its lowest hop. The film wasn't annealed about it. Only the ion Cl⁻ was searched, between the film's atoms or in the place of an O that it pushes out. The first starts lay within about 3.5 Å of the chosen O, and were followed wherever they relaxed to. A hop moves the defect by over 1.5 Å, or changes which anions are bonded to each other. It keeps its charge all the way, and in r²SCAN has a barrier back of at least 0.15 eV. Ways on which the charge leaves for a band weren't aimed at, and don't count. A move of under 2.5 Å counts only if the ion both loses a metal and gains one. Changing places with an O was hardly searched. A hop may only cross the void that it's in, and leaving that can take several times as much, so the lowest doesn't show how mobile it is. A hop's barrier is r²SCAN's highest saddle over the start, with no zero-point energy or correction for images. Where it has several, those within 0.1 eV of that one were tested too, and some lower ones, as where its prefactor is large. Its rate adds the waiting time over any of them that lengthens the wait by a quarter or more in some method. An untested one may still be the slowest. A rate is along that one way, and counts no time in any minimum but the start. A hop's end may fall further. A single hop may be undone, so these aren't the activation energies of diffusion. Climbing-image nudged elastic bands (NEBs) ran towards the likeliest neighbouring minima. A saddle was sought at each hump, and any that converged was relaxed down both sides, until saddles, or NEBs with no hump, joined the two ends, or a few rounds had run. The lowest hops found are given, with each sort of end in turn. Rates are from harmonic transition-state theory with quantum modes and no thermal expansion, times Skodje and Truhlar's tunnelling factor for a parabolic barrier. A prefactor is one saddle's rate divided by exp(−barrier/kT), so it includes the zero-point energy, which the barrier leaves out. Every method's rate has r²SCAN's prefactor, in which any other mode within 15 cm⁻¹ of zero counts as 15. The modes are the whole cell's, at the lower cutoff. Structures and charges are r²SCAN's. A way that was still unjoined after a few rounds of NEBs was dropped, unless those put it under every joined hop, in which case more were run. In, Ga and Zn count as bonded to O, F or N within 2.65, 2.35 and 2.5 Å, and to Cl within 0.35 more. Two anions are bonded within 2.1 Å, or 2.3 with Cl. A metal's count of O leaves out an added O₂. Its bond to O is broken or made if it passes that length by 0.15 Å on both sides.", "film's_making": "The film is modelled by 8 cubic, periodic and stoichiometric cells of 168 atoms, with no surface and no hydrogen of their own. A learned potential cooled each from a melt, at 10 K/ps from 1,900 to 700 K, at no pressure. r²SCAN relaxed the cells to zero pressure, though a cube keeps a shear stress of about 1 GPa, and aged them: it put a vacancy (neutral, and +2) or a proton at each O, or a hydride beside each metal atom, relaxed, undid that and relaxed again, and kept any form that was over 0.04 eV lower with no O–O or metal–metal bond. A wider search can still find lower ones. A sputtered or ALD film isn't made so, and its structure may differ.", "known_errors": "At 14 sites of seven such defects in two compositions, r²SCAN's search was repeated with about twice the starts and paths. Two, of F and Cl in an O's place, found lower starts and hadn't ended. Of the others' 14 lowest barriers, eight stayed within 0.05 eV, and six fell, by 3 to 23%, so a lower hop is often missed. Converged again in cells four times as large, in r²SCAN at the lower cutoff, 13 barriers moved by 0.06 eV (root mean square; 4% of their mean), and one of them by about 20%. Another, which moves 26 atoms, didn't converge there. At the same structures, 94 r²SCAN barriers, none of them O₂'s, differed in VASP by 0.05 eV (root mean square; 4% of their mean), and the oxide ion's by 9%. Against the RPA at the same structures, 131 barriers of F, Cl, N₂ and the oxide ion differed by 8% in r²SCAN, 4% in HSE06, 5% in DD-PBE0 and 14% in HISS (root mean squares, over their mean of 1.3 eV). These defects' prefactors weren't tested, and nor was the harmonic approximation.", "lab_check": "We know of no measured barrier or rate that is surely this defect's, so these values are unchecked.", "cell": {"atoms": "In24 Ga24 Zn24 O96", "side_Å": 12.96, "film's_density_g/cm³": 5.84}, "site": "cell 4, site 162, an O that was chosen at random, apart from its cell's others", "charges": [{"charge": "−1", "start": {"it_is": "a chloride ion", "its_anions": [{"atom": "Cl", "its_metals_(and_how_many_O_each_has)": "In at 2.57 Å (4 O), In at 2.71 Å (4 O), In at 2.99 Å (5 O)", "Bader_charge_e": -0.66}]}, "search": "21 relaxations at neighbouring places, 23 NEBs and 18 saddles, some of which may be the same", "hops": [{"hop": "Cl moves to another place", "its_move_Å": 2.02, "its_metals": {"kept": "In", "lost": "In2", "gained": "Zn2"}, "saddles_on_the_way": 2, "film's_change": {"furthest_move": "Cl by 2.02 Å", "move_over_0.5_Å": "1 Cl, 1 O and 2 Zn", "bonds_broken": "1 In–O and 3 Zn–O", "bonds_made": "1 Ga–O and 2 Zn–O"}, "saddle": {"its_unstable_mode_moves_most": "Cl", "its_anions": [{"atom": "Cl", "its_metals_(and_how_many_O_each_has)": "In at 2.50 Å (5 O)", "Bader_charge_e": -0.68}], "atoms_within_3.5_Å_of_the_moving_Cl_xyz": "Cl 0.00 0.00 0.00; In 0.44 0.06 -2.46; O -0.52 -1.38 2.53; Zn 2.40 -1.68 -0.34; O -2.03 2.16 0.46; O 1.56 -1.65 -2.02; O -0.01 1.65 2.84; In -3.27 0.64 0.04; In 0.01 -3.03 -1.41; O 1.94 1.49 -2.29; Zn 3.00 1.44 0.49; O 1.21 -3.19 0.33; O -1.22 1.31 -2.95; O -1.12 -1.77 -2.77", "imaginary_wavenumber_cm⁻¹": 81}, "end": {"it_is": "a chloride ion", "its_anions": [{"atom": "Cl", "its_metals_(and_how_many_O_each_has)": "Zn at 2.31 Å (4 O), In at 2.67 Å (5 O), Zn at 2.84 Å (4 O)", "Bader_charge_e": -0.65}]}, "end_over_the_start_eV": {"r²SCAN": 0.04, "HSE06": 0.03, "DD-PBE0": 0.03, "HISS": 0.08, "HSE06, relaxed": 0.04}, "barrier_eV": {"r²SCAN": 0.49, "HSE06": 0.49, "DD-PBE0": 0.49, "HISS": 0.5, "HSE06, relaxed": 0.49}, "barrier's_range_across_methods": {"eV": 0.02, "percent_of_their_mean": 3}, "zero-point_change_eV": -0.02, "rates": {"100 °C": {"prefactor_THz": 38.0, "log10_of_the_rate_per_second": {"r²SCAN": 7.0, "HSE06": 7.0, "DD-PBE0": 6.9, "HISS": 6.8, "HSE06, relaxed": 6.9}, "range_in_decades": 0.2}, "250 °C": {"prefactor_THz": 36.0, "log10_of_the_rate_per_second": {"r²SCAN": 8.9, "HSE06": 8.9, "DD-PBE0": 8.8, "HISS": 8.7, "HSE06, relaxed": 8.8}, "range_in_decades": 0.2}, "400 °C": {"prefactor_THz": 36.0, "log10_of_the_rate_per_second": {"r²SCAN": 9.9, "HSE06": 9.9, "DD-PBE0": 9.9, "HISS": 9.8, "HSE06, relaxed": 9.9}, "range_in_decades": 0.1}}}, {"hop": "Cl moves to another place", "its_move_Å": 5.03, "its_metals": {"kept": "none", "lost": "In3", "gained": "GaZn2"}, "saddles_on_the_way": 2, "film's_change": {"furthest_move": "Cl by 5.03 Å", "move_over_0.5_Å": "1 Cl and 2 O"}, "saddle": {"its_unstable_mode_moves_most": "Cl", "its_anions": [{"atom": "Cl", "its_metals_(and_how_many_O_each_has)": "Ga at 2.26 Å (4 O), Zn at 2.46 Å (4 O), In at 2.54 Å (4 O), Zn at 2.60 Å (4 O)", "Bader_charge_e": -0.63}], "atoms_within_3.5_Å_of_the_moving_Cl_xyz": "Cl 0.00 0.00 0.00; Ga 0.60 -0.46 -2.13; Zn 0.65 -2.19 0.90; In 0.15 2.53 -0.01; Zn -1.61 0.41 2.00; O -0.08 1.53 -2.16; O -0.13 1.74 2.03; O 1.31 -2.04 -1.16; O -0.91 -1.48 2.11; Zn 1.09 0.42 2.91; O -3.06 1.19 1.04", "imaginary_wavenumber_cm⁻¹": 83}, "end": {"it_is": "a chloride ion", "its_anions": [{"atom": "Cl", "its_metals_(and_how_many_O_each_has)": "Ga at 2.49 Å (4 O), Zn at 2.72 Å (4 O), Zn at 2.73 Å (4 O)", "Bader_charge_e": -0.7}]}, "end_over_the_start_eV": {"r²SCAN": 0.04, "HSE06": 0.1, "DD-PBE0": 0.11, "HISS": 0.25, "HSE06, relaxed": 0.1}, "barrier_eV": {"r²SCAN": 1.4, "HSE06": 1.41, "DD-PBE0": 1.42, "HISS": 1.52, "HSE06, relaxed": 1.41}, "barrier's_range_across_methods": {"eV": 0.12, "percent_of_their_mean": 9}, "zero-point_change_eV": -0.01, "rates": {"100 °C": {"prefactor_THz": 4.2, "log10_of_the_rate_per_second": {"r²SCAN": -6.2, "HSE06": -6.4, "DD-PBE0": -6.5, "HISS": -7.9, "HSE06, relaxed": -6.4}, "range_in_decades": 1.6}, "250 °C": {"prefactor_THz": 4.2, "log10_of_the_rate_per_second": {"r²SCAN": -0.8, "HSE06": -0.9, "DD-PBE0": -1.0, "HISS": -2.0, "HSE06, relaxed": -1.0}, "range_in_decades": 1.2}, "400 °C": {"prefactor_THz": 4.2, "log10_of_the_rate_per_second": {"r²SCAN": 2.2, "HSE06": 2.1, "DD-PBE0": 2.0, "HISS": 1.3, "HSE06, relaxed": 2.1}, "range_in_decades": 0.9}}}], "barriers_of_the_other_hops_that_were_found,_in_r²SCAN_at_the_lower_cutoff_eV": [1.99, 2.42]}], "note_on_the_runs": "A run of rough relaxations has up to four, with the time of all and the steps of the longest.", "run_times": ["rough r²SCAN relaxations of a search, in our DFT code, 6 runs (169 atoms): 309 to 1,092 s each on 4 vCPUs (AMD EPYC, Intel Xeon).", "rough r²SCAN bands, with their saddles and descents, in our DFT code, 23 runs (169 atoms): 250 to 5,417 s each on 4 vCPUs (AMD EPYC, Intel Xeon).", "r²SCAN saddle search and single point, in our DFT code, 2 runs (169 atoms): 309 to 333 s each on 8 vCPUs (AMD EPYC, Intel Xeon).", "single points in HSE06, DD-PBE0, HISS, with the search for lower states, in our DFT code, 4 runs (169 atoms): 45 to 64 s each on one H100.", "HSE06 saddle search and single point, in our DFT code, 2 runs (169 atoms): 27 to 31 s each on one H100.", "r²SCAN relaxation and single point, in our DFT code, 2 runs (169 atoms): 536 to 605 s each on 8 vCPUs (Intel Xeon).", "HSE06 relaxation and single point, in our DFT code, 2 runs (169 atoms): 23 to 40 s each on one H100.", "the whole cell's rough r²SCAN force constants, by finite differences, in our DFT code, 3 runs (169 atoms): 192 to 228 s each on one H100."]}